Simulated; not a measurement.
{"material": "P-4m2 InGaP₂(112) [zincblende (110)] on R-3m KPrS₂(10-14)", "family": "junctions of semiconductors and insulators", "design": {"substrate": "KPrS2", "film": "InGaP2", "fit": 1}, "method": "One abrupt interface between two stoichiometric slabs in vacuum, at 0 K, with the film strained to the substrate. Indices are on the axes of each space group's standard setting. Each crystal was relaxed beforehand in r²SCAN+rVV10 in VASP. The learned potential PET-MAD ranked its faces and endings, and with D3 chose the arrangement, and but for magnetic metals and some other magnets set the film's thinning and inner displacements and each slab's far face, which DFT holds as they are. r²SCAN+rVV10 in our DFT code (PAW, 480 eV, dipole correction) relaxed up to 6 Å on each side of the interface, and the same atoms of each slab alone, for up to three pairs of endings. The values are those of the pair with the highest work of separation less the cost of its two cuts, which is the potential's less what the bare slabs gain in DFT. Band edges are those of the unstrained bulk crystals in HSE06, plus any spin–orbit shift from r²SCAN in VASP, lined up by the atoms' potentials in each slab's middle, and followed to the interface along any field there.", "check_against_measurements": {"summary": "The valence offsets were compared with published measurements on 103 pairs, whatever face was measured, and the conduction offsets on 40, many of them derived from measured gaps. They were 0.91 and 0.93 eV off (root mean square). Half of the valence offsets were within 0.38 eV, but 19 missed by over 1 eV, and the worst by 3.9 eV. Sorted afterwards, those with a face that is said to be made neutral by a partly filled plane, or with a warning of a field, did no better than predicting no change, and those with a gap of over 6 eV were about 1.2 eV off. The work and the dipole are unchecked. About a fifth of the library was added after this comparison: most of its magnets, ordered alloys and semimetals, every crystal of over 24 atoms, and those with Pr, Nd or a noble gas.", "properties": {"valence offset": {"bar": "missed, with a mean error in a change of 0.92 eV, against a bar of 0.35 and 1.76 for predicting no change", "least_change_taken_as_resolved": "0.95 eV"}, "conduction offset": {"bar": "missed, with a mean error in a change of 0.70 eV, against a bar of 0.35 and 1.42 for predicting no change", "least_change_taken_as_resolved": "0.95 eV"}}}, "warnings": ["The 4f electrons of Pr are held in the core, as for a trivalent atom, by pslibrary's PAW files with an added f projector that was set by agreement with VASP.", "In real KPrS₂, 4f levels can lie inside this gap, which may then be narrower, and neither code has them.", "InGaP₂ is a small ordered cell, which stands for a crystal whose mixed atoms are usually disordered. Its gap and band edges may differ from a random one's by a few tenths of an eV.", "Nothing tests how far the two crystals would react in time, or whether this interface could be grown. Other faces, endings or oxygen contents can give very different values."], "substrate": {"formula": "KPrS2", "space_group": "R-3m", "lattice_lengths_A": [4.207, 4.207, 21.896], "face": "(10-14)", "cells_in_the_ending": 1, "outer_planes_before_relaxing": "KPrS, S at 0.3 Å", "on_the_relaxed_bare_face": "each element's outermost atom lies at a depth of 0.0 Å for S, 0.0 Å for K and 0.3 Å for Pr", "hse06_gap_eV": 3.08, "r2scan_rvv10_gap_without_spin_orbit_coupling_eV": 2.54, "spin_orbit_coupling_included": true, "bare_ionisation_energy_eV": 5.39, "bare_electron_affinity_eV": 2.32}, "film": {"formula": "InGaP2", "space_group": "P-4m2", "lattice_lengths_A": [3.985, 3.985, 5.709], "face": "(112)", "cells_in_the_ending": 1, "outer_planes_before_relaxing": "InGaP₂, InGaP₂ at 2.1 Å", "on_the_relaxed_bare_face": "each element's outermost atom lies at a depth of 0.0 Å for P, 0.6 Å for In and 0.7 Å for Ga", "note": "The lattice lengths are the unstrained crystal's, and the bare levels the strained film's.", "hse06_gap_eV": 1.78, "r2scan_rvv10_gap_without_spin_orbit_coupling_eV": 1.39, "spin_orbit_coupling_included": true, "bare_ionisation_energy_eV": 5.67, "bare_electron_affinity_eV": 3.89}, "fit": "3 cells of InGaP₂(112) on 4 of KPrS₂(10-14), with [11-1] along [1-210], in 147.6 Å² and 228 atoms; the film is strained by +4.9% and +3.7% in the plane and −2.2% along its normal", "values": {"valence_offset_eV": 1.15, "conduction_offset_eV": -0.14, "work_of_separation_J_per_m2": 0.63, "shortest_distance_across_A": 2.44, "interface_dipole_eV": 1.43, "alignment": "between types I and II, as the two conduction edges are nearly level"}, "standard_errors": {}, "definitions": {"valence_offset_eV": "The film's valence edge less the substrate's.", "conduction_offset_eV": "The film's conduction edge less the substrate's.", "work_of_separation_J_per_m2": "The energy to part the interface into two relaxed slabs, with the film still strained.", "shortest_distance_across_A": "The shortest distance between an atom of the substrate and one of the film.", "interface_dipole_eV": "How far joining raises the film's levels against the substrate's, from where a common vacuum level puts them."}, "search": ["the learned potential PET-MAD, with D3's dispersion, relaxed 32 placings, and has a work of separation of 0.61 J/m² for this one", "KPrS₂ ends, before relaxing and in one cell of its face, in KPrS, S at 0.3 Å", "InGaP₂ ends, before relaxing and in one cell of its face, in InGaP₂, InGaP₂ at 2.1 Å", "InGaP₂'s indices are on its ordered cell's axes, and its (112) is the (110) face of its parent zincblende", "the potential has no spin, and was given La in place of Pr"], "other_endings": [], "bonding": "shortest distance across 2.44 Å (Ga–S, the film's atom first); contacts within 1.17 times their covalent radii and 0.7 Å of both atoms' shortest: Ga–S 0.7 per nm² at 2.44 Å, In–S 2.0 per nm² at 2.65–2.79 Å, P–Pr 2.7 per nm² at 2.89–3.13 Å, P–K 1.4 per nm² at 2.99 Å", "structure": {"cell_A": [[8.415, 0.0, 0.0], [0.0, 17.535, 0.0], [0.0, 0.0, 51.2]], "symbols": "S K Pr S S K Pr S S K Pr S S K Pr S S K Pr S S K Pr S S K Pr S S K Pr S S K Pr S S K Pr S S K Pr S S K Pr S S K Pr S S K Pr S S K Pr S S K Pr S S K Pr S S K Pr S S K Pr S S K Pr S S K Pr S S K Pr S S K Pr S S K Pr S P In Ga P P In Ga P P In Ga P P In Ga P P In Ga P P In Ga P P In Ga P P In Ga P P In Ga P P In Ga P P In Ga P P In Ga P P In Ga P P In Ga P P In Ga P P In Ga P P In Ga P P In Ga P P In Ga P P In Ga P P In Ga P P In Ga P P In Ga P P In Ga P P In Ga P P In Ga P P In Ga P P In Ga P P In Ga P P In Ga P P In Ga P P In Ga P P In Ga P", "substrate_atoms": 96, "positions_from_the_learned_potential_A": [[4.21, 1.02, 6.6], [2.11, 7.36, 6.67], [2.1, 2.86, 6.85], [8.41, 4.88, 6.89], [2.1, 3.03, 9.66], [4.21, 0.63, 9.77], [4.21, 5.05, 9.76], [2.1, 7.01, 9.92], [4.21, 5.13, 12.68], [2.1, 2.71, 12.84], [2.1, 7.09, 12.84], [0.0, 0.29, 12.99], [2.1, 7.15, 15.72], [4.21, 4.73, 15.87], [4.21, 0.35, 15.87], [2.1, 2.31, 16.02], [4.21, 0.42, 18.75], [2.1, 6.75, 18.95], [2.11, 2.39, 18.9], [0.0, 4.41, 19.09], [2.13, 2.37, 21.71], [8.34, 0.16, 22.09], [0.01, 4.25, 22.0], [2.09, 6.2, 22.53], [4.21, 9.79, 6.6], [2.11, 16.13, 6.67], [2.1, 11.63, 6.85], [8.41, 13.65, 6.89], [2.1, 11.8, 9.66], [4.21, 9.4, 9.77], [4.21, 13.82, 9.76], [2.1, 15.78, 9.92], [4.21, 13.9, 12.68], [2.1, 11.48, 12.84], [2.1, 15.86, 12.84], [0.0, 9.06, 12.99], [2.1, 15.92, 15.72], [4.21, 13.5, 15.87], [4.21, 9.11, 15.87], [2.1, 11.07, 16.02], [4.21, 9.19, 18.82], [2.11, 15.61, 18.96], [2.1, 11.17, 19.03], [0.04, 13.14, 19.13], [2.09, 11.4, 22.16], [8.35, 8.64, 21.92], [8.36, 13.46, 22.06], [2.09, 15.43, 22.14], [0.0, 1.02, 6.6], [6.31, 7.36, 6.67], [6.31, 2.86, 6.85], [4.21, 4.88, 6.89], [6.31, 3.03, 9.66], [8.41, 0.63, 9.77], [8.41, 5.05, 9.76], [6.31, 7.01, 9.92], [8.41, 5.13, 12.68], [6.31, 2.71, 12.84], [6.31, 7.09, 12.84], [4.21, 0.29, 12.99], [6.31, 7.15, 15.72], [8.41, 4.73, 15.87], [8.41, 0.35, 15.87], [6.31, 2.31, 16.02], [0.0, 0.42, 18.75], [6.32, 6.75, 18.88], [6.31, 2.39, 18.88], [4.21, 4.42, 19.07], [6.3, 2.4, 21.66], [4.28, 0.13, 22.1], [4.21, 4.29, 21.98], [6.34, 6.11, 22.77], [0.0, 9.79, 6.6], [6.31, 16.13, 6.67], [6.31, 11.63, 6.85], [4.21, 13.65, 6.89], [6.31, 11.8, 9.66], [8.41, 9.4, 9.77], [8.41, 13.82, 9.76], [6.31, 15.78, 9.92], [8.41, 13.9, 12.68], [6.31, 11.48, 12.84], [6.31, 15.86, 12.84], [4.21, 9.06, 12.99], [6.31, 15.92, 15.72], [8.41, 13.5, 15.87], [8.41, 9.11, 15.87], [6.31, 11.07, 16.02], [8.41, 9.2, 18.82], [6.32, 15.56, 18.8], [6.31, 11.21, 19.02], [4.16, 13.15, 19.15], [6.32, 11.4, 21.9], [4.28, 8.61, 21.92], [4.27, 13.46, 22.08], [6.32, 15.3, 21.77], [3.87, 15.16, 44.6], [6.14, 10.34, 43.99], [1.85, 10.36, 43.92], [8.33, 14.95, 44.49], [1.81, 12.25, 42.51], [4.0, 13.64, 42.53], [8.22, 13.68, 42.47], [6.21, 12.27, 42.37], [8.14, 15.17, 40.56], [1.94, 10.7, 40.45], [6.12, 10.76, 40.45], [4.13, 15.13, 40.43], [6.06, 12.26, 38.59], [8.26, 13.64, 38.52], [4.05, 13.69, 38.52], [2.04, 12.25, 38.45], [3.98, 15.18, 36.62], [6.18, 10.72, 36.56], [1.97, 10.77, 36.55], [8.38, 15.17, 36.49], [1.9, 12.26, 34.66], [4.11, 13.64, 34.6], [8.31, 13.69, 34.59], [6.3, 12.25, 34.52], [8.24, 15.18, 32.7], [2.03, 10.72, 32.63], [6.23, 10.77, 32.63], [4.23, 15.17, 32.56], [6.17, 12.26, 30.74], [8.37, 13.64, 30.67], [4.16, 13.69, 30.67], [2.15, 12.25, 30.6], [4.08, 15.2, 28.8], [6.27, 10.68, 28.77], [2.08, 10.76, 28.72], [0.07, 15.21, 28.67], [1.99, 12.23, 26.8], [4.18, 13.58, 26.84], [0.02, 13.62, 26.88], [6.41, 12.28, 26.77], [8.24, 14.84, 24.87], [2.06, 10.59, 24.81], [6.38, 10.48, 25.27], [4.41, 15.04, 24.77], [3.87, 3.47, 44.6], [6.14, 16.19, 43.99], [1.85, 16.21, 43.92], [8.33, 3.26, 44.49], [1.81, 0.56, 42.51], [4.0, 1.95, 42.53], [8.22, 1.98, 42.47], [6.21, 0.58, 42.37], [8.14, 3.48, 40.56], [1.94, 16.55, 40.45], [6.12, 16.61, 40.45], [4.13, 3.44, 40.43], [6.06, 0.57, 38.59], [8.26, 1.95, 38.52], [4.05, 2.0, 38.52], [2.04, 0.56, 38.45], [3.98, 3.49, 36.62], [6.18, 16.57, 36.56], [1.97, 16.62, 36.55], [8.38, 3.48, 36.49], [1.9, 0.57, 34.66], [4.11, 1.95, 34.6], [8.31, 2.0, 34.59], [6.3, 0.56, 34.52], [8.24, 3.49, 32.7], [2.03, 16.57, 32.63], [6.23, 16.62, 32.63], [4.23, 3.48, 32.56], [6.17, 0.57, 30.74], [8.37, 1.95, 30.67], [4.16, 2.0, 30.67], [2.15, 0.56, 30.6], [4.08, 3.45, 28.76], [6.28, 16.59, 28.72], [2.08, 16.65, 28.66], [0.07, 3.46, 28.61], [1.99, 0.49, 26.62], [4.15, 1.96, 26.67], [0.05, 2.01, 26.68], [6.4, 0.58, 26.59], [8.31, 3.48, 24.8], [2.07, 16.07, 24.82], [6.37, 16.14, 25.34], [4.32, 3.65, 24.8], [3.87, 9.32, 44.6], [6.14, 4.5, 43.99], [1.85, 4.52, 43.92], [8.33, 9.11, 44.49], [1.81, 6.41, 42.51], [4.0, 7.79, 42.53], [8.22, 7.83, 42.47], [6.21, 6.42, 42.37], [8.14, 9.32, 40.56], [1.94, 4.86, 40.45], [6.12, 4.91, 40.45], [4.13, 9.29, 40.43], [6.06, 6.41, 38.59], [8.26, 7.8, 38.52], [4.05, 7.85, 38.52], [2.04, 6.41, 38.45], [3.98, 9.34, 36.62], [6.18, 4.88, 36.56], [1.97, 4.93, 36.55], [8.38, 9.33, 36.49], [1.9, 6.41, 34.66], [4.11, 7.8, 34.6], [8.31, 7.85, 34.59], [6.3, 6.41, 34.52], [8.24, 9.34, 32.7], [2.03, 4.88, 32.63], [6.23, 4.93, 32.63], [4.23, 9.33, 32.56], [6.17, 6.41, 30.74], [8.37, 7.8, 30.67], [4.16, 7.85, 30.67], [2.15, 6.41, 30.6], [4.07, 9.32, 28.82], [6.28, 4.88, 28.68], [2.08, 4.92, 28.7], [0.07, 9.35, 28.69], [2.0, 6.49, 26.85], [4.2, 7.85, 26.74], [0.01, 7.9, 26.8], [6.41, 6.51, 26.71], [8.3, 9.23, 24.85], [2.06, 4.94, 24.89], [6.36, 4.96, 24.91], [4.35, 9.45, 24.79]], "relaxed_positions_A": [[4.21, 1.02, 6.6], [2.11, 7.36, 6.67], [2.1, 2.86, 6.85], [8.41, 4.88, 6.89], [2.1, 3.03, 9.66], [4.21, 0.63, 9.77], [4.21, 5.05, 9.76], [2.1, 7.01, 9.92], [4.21, 5.13, 12.68], [2.1, 2.71, 12.84], [2.1, 7.09, 12.84], [0.0, 0.29, 12.99], [2.1, 7.15, 15.72], [4.21, 4.73, 15.87], [4.21, 0.35, 15.87], [2.1, 2.31, 16.02], [4.21, 0.42, 18.72], [2.1, 6.73, 18.94], [2.11, 2.36, 18.88], [0.0, 4.37, 19.06], [2.12, 2.33, 21.69], [8.35, 0.12, 22.05], [-0.0, 4.2, 21.93], [2.09, 6.14, 22.46], [4.21, 9.79, 6.6], [2.11, 16.13, 6.67], [2.1, 11.63, 6.85], [8.41, 13.65, 6.89], [2.1, 11.8, 9.66], [4.21, 9.4, 9.77], [4.21, 13.82, 9.76], [2.1, 15.78, 9.92], [4.21, 13.9, 12.68], [2.1, 11.48, 12.84], [2.1, 15.86, 12.84], [0.0, 9.06, 12.99], [2.1, 15.92, 15.72], [4.21, 13.5, 15.87], [4.21, 9.11, 15.87], [2.1, 11.07, 16.02], [4.21, 9.19, 18.79], [2.1, 15.59, 18.93], [2.1, 11.16, 18.97], [0.04, 13.11, 19.11], [2.09, 11.37, 22.12], [8.36, 8.61, 21.89], [8.35, 13.42, 21.99], [2.09, 15.37, 22.08], [0.0, 1.02, 6.6], [6.31, 7.36, 6.67], [6.31, 2.86, 6.85], [4.21, 4.88, 6.89], [6.31, 3.03, 9.66], [8.41, 0.63, 9.77], [8.41, 5.05, 9.76], [6.31, 7.01, 9.92], [8.41, 5.13, 12.68], [6.31, 2.71, 12.84], [6.31, 7.09, 12.84], [4.21, 0.29, 12.99], [6.31, 7.15, 15.72], [8.41, 4.73, 15.87], [8.41, 0.35, 15.87], [6.31, 2.31, 16.02], [0.0, 0.42, 18.72], [6.32, 6.74, 18.88], [6.31, 2.36, 18.87], [4.21, 4.38, 19.04], [6.3, 2.35, 21.64], [4.27, 0.09, 22.07], [4.21, 4.24, 21.92], [6.34, 6.06, 22.68], [0.0, 9.79, 6.6], [6.31, 16.13, 6.67], [6.31, 11.63, 6.85], [4.21, 13.65, 6.89], [6.31, 11.8, 9.66], [8.41, 9.4, 9.77], [8.41, 13.82, 9.76], [6.31, 15.78, 9.92], [8.41, 13.9, 12.68], [6.31, 11.48, 12.84], [6.31, 15.86, 12.84], [4.21, 9.06, 12.99], [6.31, 15.92, 15.72], [8.41, 13.5, 15.87], [8.41, 9.11, 15.87], [6.31, 11.07, 16.02], [8.41, 9.19, 18.79], [6.31, 15.55, 18.79], [6.31, 11.19, 18.99], [4.17, 13.11, 19.13], [6.32, 11.38, 21.88], [4.26, 8.59, 21.89], [4.28, 13.42, 22.01], [6.33, 15.27, 21.76], [3.86, 15.14, 44.55], [6.14, 10.33, 43.95], [1.85, 10.35, 43.87], [8.33, 14.93, 44.45], [1.8, 12.23, 42.46], [4.0, 13.62, 42.49], [8.22, 13.66, 42.43], [6.21, 12.25, 42.32], [8.14, 15.15, 40.51], [1.94, 10.68, 40.41], [6.12, 10.74, 40.41], [4.12, 15.12, 40.38], [6.05, 12.24, 38.54], [8.26, 13.62, 38.47], [4.04, 13.68, 38.47], [2.04, 12.23, 38.4], [3.98, 15.16, 36.58], [6.18, 10.7, 36.51], [1.97, 10.75, 36.51], [8.38, 15.15, 36.44], [1.9, 12.24, 34.62], [4.1, 13.62, 34.55], [8.31, 13.68, 34.55], [6.3, 12.23, 34.48], [8.24, 15.16, 32.65], [2.03, 10.7, 32.59], [6.23, 10.75, 32.58], [4.22, 15.15, 32.52], [6.16, 12.24, 30.69], [8.37, 13.62, 30.63], [4.15, 13.68, 30.62], [2.15, 12.23, 30.55], [4.07, 15.18, 28.75], [6.27, 10.65, 28.72], [2.08, 10.73, 28.68], [0.07, 15.2, 28.62], [1.99, 12.22, 26.77], [4.18, 13.56, 26.79], [0.02, 13.61, 26.84], [6.42, 12.26, 26.74], [8.25, 14.78, 24.8], [2.06, 10.58, 24.78], [6.38, 10.47, 25.23], [4.4, 14.98, 24.7], [3.86, 3.45, 44.55], [6.14, 16.17, 43.95], [1.85, 16.19, 43.87], [8.33, 3.24, 44.45], [1.8, 0.54, 42.46], [4.0, 1.93, 42.49], [8.22, 1.97, 42.43], [6.21, 0.56, 42.32], [8.14, 3.46, 40.51], [1.94, 16.53, 40.41], [6.12, 16.59, 40.41], [4.12, 3.43, 40.38], [6.05, 0.55, 38.54], [8.26, 1.93, 38.47], [4.04, 1.98, 38.47], [2.04, 0.54, 38.4], [3.98, 3.47, 36.58], [6.18, 16.55, 36.51], [1.97, 16.6, 36.51], [8.38, 3.46, 36.44], [1.9, 0.55, 34.62], [4.1, 1.93, 34.55], [8.31, 1.98, 34.55], [6.3, 0.54, 34.48], [8.24, 3.47, 32.65], [2.03, 16.55, 32.59], [6.23, 16.6, 32.58], [4.22, 3.46, 32.52], [6.16, 0.55, 30.69], [8.37, 1.93, 30.63], [4.15, 1.98, 30.62], [2.15, 0.54, 30.55], [4.08, 3.42, 28.7], [6.27, 16.57, 28.66], [2.08, 16.63, 28.62], [0.07, 3.44, 28.56], [1.99, 0.47, 26.56], [4.15, 1.93, 26.59], [0.04, 1.99, 26.6], [6.4, 0.55, 26.52], [8.31, 3.46, 24.74], [2.06, 16.02, 24.8], [6.37, 16.1, 25.27], [4.33, 3.65, 24.74], [3.86, 9.3, 44.55], [6.14, 4.48, 43.95], [1.85, 4.5, 43.87], [8.33, 9.09, 44.45], [1.8, 6.39, 42.46], [4.0, 7.77, 42.49], [8.22, 7.81, 42.43], [6.21, 6.41, 42.32], [8.14, 9.3, 40.51], [1.94, 4.84, 40.41], [6.12, 4.9, 40.41], [4.12, 9.27, 40.38], [6.05, 6.39, 38.54], [8.26, 7.78, 38.47], [4.04, 7.83, 38.47], [2.04, 6.39, 38.4], [3.98, 9.32, 36.58], [6.18, 4.86, 36.51], [1.97, 4.91, 36.51], [8.38, 9.31, 36.44], [1.9, 6.39, 34.62], [4.1, 7.78, 34.55], [8.31, 7.83, 34.55], [6.3, 6.39, 34.48], [8.24, 9.32, 32.65], [2.03, 4.86, 32.59], [6.23, 4.91, 32.58], [4.22, 9.31, 32.52], [6.16, 6.39, 30.69], [8.37, 7.78, 30.63], [4.15, 7.83, 30.62], [2.15, 6.39, 30.55], [4.07, 9.3, 28.76], [6.27, 4.85, 28.63], [2.08, 4.9, 28.64], [0.07, 9.34, 28.64], [1.99, 6.47, 26.8], [4.2, 7.83, 26.68], [0.0, 7.88, 26.75], [6.42, 6.48, 26.66], [8.3, 9.21, 24.81], [2.06, 4.92, 24.82], [6.36, 4.94, 24.85], [4.35, 9.44, 24.75]], "largest_force_eV_per_A": 0.037}, "run_times": ["structure search with the learned potential PET-MAD and D3 (228 atoms): 481 s on 16 vCPUs (AMD EPYC).", "r²SCAN+rVV10 potentials and edges of a bulk crystal in our DFT code, 2 runs (4 atoms): 5 s each on 16 vCPUs (AMD EPYC).", "HSE06 band edges of a bulk crystal in our DFT code (4 atoms): 12 s on 16 vCPUs (AMD EPYC).", "HSE06 band edges of a bulk crystal in our DFT code (4 atoms): 8 s on 16 vCPUs (AMD EPYC).", "r²SCAN+rVV10 relaxation of a slab in our DFT code, 3 runs (96 to 228 atoms): 170 to 1,309 s each on 16 vCPUs (Intel Xeon).", "r²SCAN+rVV10 single point of a slab in our DFT code (228 atoms): 389 s on 60 vCPUs (Intel Xeon).", "r²SCAN+rVV10 single point of a slab in our DFT code, 2 runs (96 to 132 atoms): 184 to 296 s each on 16 vCPUs (Intel Xeon)."]}